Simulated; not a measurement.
{"series": "Adsorption of compounds of W on Si₀.₅Ge₀.₅(100)-(2×1), with one Cl on each dimer atom", "what_changes": "the ligands", "about": "These values are gathered from the members' own records, and the series may have further members that aren't given here. A pair of members is compared in the methods that have both. The methods disagree on it if two put it in opposite orders, each by more than any stated margin, and it's otherwise too close to tell if one is within that margin. Signs are counted likewise. A percentage is null where the mean size is within the margin. Agreement between methods doesn't show that they're right.", "quantities": [{"quantity": "adsorption energy, in eV", "methods_and_checks": ["Plane-wave PAW DFT, with one adsorbate in a periodic slab's cell. A learned potential proposed the poses, r²SCAN+rVV10 relaxed the best, and the other functionals took its lowest structure, which they relaxed again on metals and left as it was elsewhere, so another form may be lower in them. Each value is for the lowest structure found in which the adsorbate stays whole, counted from the clean slab and the free adsorbate, and is negative for binding. A member that reacted in every start, or in effect in its lowest structure, is missing. Reactions weren't searched for and no barrier was calculated, so a member with no remark on a lower product may be only metastable too. Members can also differ in their cell, as each one's coverage shows, and unlike surfaces in their slab's thickness and in how fully they're ended."], "members": [{"member": "WCl5", "note": "0.8 per nm²; no bond to the surface; its class is unchecked against measurements", "r²SCAN+rVV10": -0.4, "rev-vdW-DF2": -0.35, "RPBE-D3": -0.38, "HSE06-D3": -0.54, "ωB97M-V": -0.46}, {"member": "WF6", "note": "0.8 per nm²; no bond to the surface; its class is unchecked against measurements", "r²SCAN+rVV10": -0.28, "rev-vdW-DF2": -0.17, "RPBE-D3": -0.17, "HSE06-D3": -0.28, "ωB97M-V": -0.28}, {"member": "W(CO)6", "note": "0.8 per nm²; no bond to the surface; its class is unchecked against measurements", "r²SCAN+rVV10": -0.47, "rev-vdW-DF2": -0.32, "RPBE-D3": -0.32, "HSE06-D3": -0.51, "ωB97M-V": -0.58}, {"member": "W(NtBu)2(NMe2)2", "note": "0.4 per nm²; no bond to the surface; its class is unchecked against measurements; its own record has a doubt", "r²SCAN+rVV10": -0.61, "rev-vdW-DF2": -0.54, "RPBE-D3": -0.56, "HSE06-D3": -0.67}], "agreement": {"margin": 0.05, "all methods": {"on_each_member's_sign": {"agree": 4, "disagree": 0}, "on_each_pair's_order": {"agree": 5, "disagree": 1}}, "rev-vdW-DF2 against r²SCAN+rVV10": {"on_each_member's_sign": {"agree": 4, "disagree": 0}, "on_each_pair's_order": {"agree": 5, "disagree": 0, "too_close_to_tell": 1}, "mean_difference": 0.095, "mean_absolute_difference_as_percent_of_the_mean_size": 21.6, "mean_absolute_difference_in_changes_between_members_as_percent_of_their_mean_size": 32.1}, "RPBE-D3 against r²SCAN+rVV10": {"on_each_member's_sign": {"agree": 4, "disagree": 0}, "on_each_pair's_order": {"agree": 5, "disagree": 1}, "mean_difference": 0.0825, "mean_absolute_difference_as_percent_of_the_mean_size": 18.7, "mean_absolute_difference_in_changes_between_members_as_percent_of_their_mean_size": 42.5}, "HSE06-D3 against r²SCAN+rVV10": {"on_each_member's_sign": {"agree": 4, "disagree": 0}, "on_each_pair's_order": {"agree": 5, "disagree": 0, "too_close_to_tell": 1}, "mean_difference": -0.06, "mean_absolute_difference_as_percent_of_the_mean_size": 13.6, "mean_absolute_difference_in_changes_between_members_as_percent_of_their_mean_size": 41.5}, "ωB97M-V against r²SCAN+rVV10": {"on_each_member's_sign": {"agree": 3, "disagree": 0}, "on_each_pair's_order": {"agree": 3, "disagree": 0}, "mean_difference": -0.0567, "mean_absolute_difference_as_percent_of_the_mean_size": 14.8, "mean_absolute_difference_in_changes_between_members_as_percent_of_their_mean_size": 57.9}}}]}